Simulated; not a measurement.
{"series": "Core-level shifts of Be in zinc-blende GaSb", "what_changes": "its site, its partner and the charge", "about": "These values are gathered from the members' own records, and the series may have further members that aren't given here. A pair of members is compared in the methods that have both. The methods disagree on it if two put it in opposite orders, each by more than any stated margin, and it's otherwise too close to tell if one is within that margin. Signs are counted likewise. A percentage is null where the mean size is within the margin. Agreement between methods doesn't show that they're right.", "quantities": [{"quantity": "its Be 1s shift, against the line of Be_Ga(-1) in the same crystal, in eV", "methods_and_checks": ["Each is a ΔSCF shift in VASP, with a whole core hole, on r²SCAN's structure in a cell of 216 sites, and is positive for a higher binding energy. A small v is a vacancy. This method missed its lab check: r²SCAN's shifts of hosts' atoms were a mean 56% off those measured for the same bonds at surfaces, at interfaces and in films, mostly too large at charged defects and too small at neutral ones, and its shifts of guests were 89% off. That of Si–H in silicon had the wrong sign, and no metal's line was checked. For Be 1s, r²SCAN's initial-state shifts are rough, and so are its screening parts. The whole shifts aren't affected. With one k-point, atoms that should be alike beside a deep defect in silicon can differ in their places and shifts, and the most shifted of them is the one given. This host's narrow gap probably gives it the same error."], "members": [{"member": "Be_Ga–Ga_Sb(-1)", "note": "The Be has 3 Sb at 2.41 Å.", "r²SCAN": 0.46, "HSE06": 0.56, "PBEsol": 0.38}, {"member": "Be_Ga–H_i(0)", "note": "The Be has 1 H at 1.59 Å and 3 Sb at 2.44 Å.", "r²SCAN": 0.47, "HSE06": 0.51, "PBEsol": 0.41}, {"member": "Be_Ga–Te_Sb(0)", "note": "The Be has 3 Sb at 2.48 Å and 1 Te at 2.56 Å.", "r²SCAN": 0.58, "HSE06": 0.6, "PBEsol": 0.54}, {"member": "Be_Ga–v_Sb(+2)", "note": "The Be has 3 Sb at 2.41 Å. With the hole the lowest empty level lies only 0.13 eV in PBEsol above the highest filled one, at this k-point. So some charge may have fallen towards that hole, or another final state may lie close by, and this shift is less sure.", "r²SCAN": 1.05, "HSE06": 1.1, "PBEsol": 0.97}, {"member": "Be_Ga–v_Sb(0)", "note": "The Be has 3 Sb at 2.41 Å. With the hole the lowest empty level lies only 0.20 eV in PBEsol above the highest filled one, at this k-point. So some charge may have fallen towards that hole, or another final state may lie close by, and this shift is less sure.", "r²SCAN": 0.71, "HSE06": 0.76, "PBEsol": 0.65}], "agreement": {"margin": 0.1, "all methods": {"on_each_member's_sign": {"agree": 5, "disagree": 0}, "on_each_pair's_order": {"agree": 7, "disagree": 0, "too_close_to_tell": 3}}, "HSE06 against r²SCAN": {"on_each_member's_sign": {"agree": 5, "disagree": 0}, "on_each_pair's_order": {"agree": 7, "disagree": 0, "too_close_to_tell": 3}, "mean_difference": 0.052, "mean_absolute_difference_as_percent_of_the_mean_size": 8.0, "mean_absolute_difference_in_changes_between_members_as_percent_of_their_mean_size": 12.0}, "PBEsol against r²SCAN": {"on_each_member's_sign": {"agree": 5, "disagree": 0}, "on_each_pair's_order": {"agree": 9, "disagree": 0, "too_close_to_tell": 1}, "mean_difference": -0.064, "mean_absolute_difference_as_percent_of_the_mean_size": 9.8, "mean_absolute_difference_in_changes_between_members_as_percent_of_their_mean_size": 7.0}}}]}